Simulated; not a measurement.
{"material": "I4/mmm Li₂CN₂(101) on P4/nmm SnO(001)", "family": "junctions of semiconductors and insulators", "design": {"substrate": "SnO", "film": "Li2CN2", "fit": 1}, "method": "One abrupt interface between two stoichiometric slabs in vacuum, at 0 K, with the film strained to the substrate. Indices are on the axes of each space group's standard setting. Each crystal was relaxed beforehand in r²SCAN+rVV10 in VASP. The learned potential PET-MAD ranked its faces and endings, and with D3 chose the arrangement, and but for magnetic metals and some other magnets set the film's thinning and inner displacements and each slab's far face, which DFT holds as they are. r²SCAN+rVV10 in our DFT code (PAW, 480 eV, dipole correction) relaxed up to 6 Å on each side of the interface, and the same atoms of each slab alone, for up to three pairs of endings. The values are those of the pair with the highest work of separation less the cost of its two cuts, which is the potential's less what the bare slabs gain in DFT. Band edges are those of the unstrained bulk crystals in HSE06, plus any spin–orbit shift from r²SCAN in VASP, lined up by the atoms' potentials in each slab's middle, and followed to the interface along any field there.", "check_against_measurements": {"summary": "The valence offsets were compared with published measurements on 103 pairs, whatever face was measured, and the conduction offsets on 40, many of them derived from measured gaps. They were 0.91 and 0.93 eV off (root mean square). Half of the valence offsets were within 0.38 eV, but 19 missed by over 1 eV, and the worst by 3.9 eV. Sorted afterwards, those with a face that is said to be made neutral by a partly filled plane, or with a warning of a field, did no better than predicting no change, and those with a gap of over 6 eV were about 1.2 eV off. The work and the dipole are unchecked. About a fifth of the library was added after this comparison: most of its magnets, ordered alloys and semimetals, every crystal of over 24 atoms, and those with Pr, Nd or a noble gas.", "properties": {"valence offset": {"bar": "missed, with a mean error in a change of 0.92 eV, against a bar of 0.35 and 1.76 for predicting no change", "least_change_taken_as_resolved": "0.95 eV"}, "conduction offset": {"bar": "missed, with a mean error in a change of 0.70 eV, against a bar of 0.35 and 1.42 for predicting no change", "least_change_taken_as_resolved": "0.95 eV"}}}, "known_limit": "Our DFT code often warns that a k-mesh, which is shifted off Γ, lacks the crystal's symmetry. For 107 bulk crystals with that warning, the HSE06 gaps were within 0.1 eV of VASP's. Its effect on the slabs is untested.", "warnings": ["Nothing tests how far the two crystals would react in time, or whether this interface could be grown. Other faces, endings or oxygen contents can give very different values."], "caution": "Some of these results are doubtful; see the notes after them.", "substrate": {"formula": "SnO", "space_group": "P4/nmm", "lattice_lengths_A": [3.797, 3.797, 4.771], "face": "(001)", "cells_in_the_ending": 1, "outer_planes_before_relaxing": "Sn, O₂ at 1.2 Å, Sn at 2.3 Å", "on_the_relaxed_bare_face": "each element's outermost atom lies at a depth of 0.0 Å for Sn and 1.2 Å for O", "hse06_gap_eV": 0.24, "r2scan_rvv10_gap_without_spin_orbit_coupling_eV": -0.01, "spin_orbit_coupling_included": true, "bare_ionisation_energy_eV": 4.37, "bare_electron_affinity_eV": 4.13}, "film": {"formula": "Li2CN2", "space_group": "I4/mmm", "lattice_lengths_A": [3.635, 3.635, 8.727], "face": "(101)", "cells_in_the_ending": 1, "outer_planes_before_relaxing": "Li, N at 0.4 Å, C at 0.8 Å, N at 1.3 Å", "on_the_relaxed_bare_face": "each element's outermost atom lies at a depth of 0.0 Å for Li, 0.3 Å for N and 0.6 Å for C", "note": "The lattice lengths are the unstrained crystal's, and the bare levels the strained film's.", "hse06_gap_eV": 4.92, "r2scan_rvv10_gap_without_spin_orbit_coupling_eV": 3.94, "spin_orbit_coupling_included": false, "bare_ionisation_energy_eV": 5.36, "bare_electron_affinity_eV": 0.44}, "fit": "4 cells of Li₂CN₂(101) on 5 of SnO(001), with [010] along [100], in 72.1 Å² and 220 atoms; the film is strained by +4.5% and +0.4% in the plane and +0.2% along its normal", "values": {"valence_offset_eV": -1.1, "conduction_offset_eV": 3.58, "work_of_separation_J_per_m2": 0.21, "shortest_distance_across_A": 3.22, "interface_dipole_eV": -0.11, "alignment": "straddling (type I), with the lower conduction edge in SnO and the higher valence edge in SnO"}, "standard_errors": {}, "definitions": {"valence_offset_eV": "The film's valence edge less the substrate's.", "conduction_offset_eV": "The film's conduction edge less the substrate's.", "work_of_separation_J_per_m2": "The energy to part the interface into two relaxed slabs, with the film still strained.", "shortest_distance_across_A": "The shortest distance between an atom of the substrate and one of the film.", "interface_dipole_eV": "How far joining raises the film's levels against the substrate's, from where a common vacuum level puts them."}, "search": ["the learned potential PET-MAD, with D3's dispersion, relaxed 32 placings, and has a work of separation of 0.24 J/m² for this one", "SnO ends, before relaxing and in one cell of its face, in Sn, O₂ at 1.2 Å, Sn at 2.3 Å", "Li₂CN₂ ends, before relaxing and in one cell of its face, in Li, N at 0.4 Å, C at 0.8 Å, N at 1.3 Å"], "other_endings": [], "bonding": "shortest distance across 3.22 Å (Li–Sn, the film's atom first); contacts within 1.17 times their covalent radii and 0.7 Å of both atoms' shortest: none", "structure": {"cell_A": [[3.797, 0.0, 0.0], [0.0, 18.986, 0.0], [0.0, 0.0, 56.0]], "symbols": "Sn O O Sn Sn O O Sn Sn O O Sn Sn O O Sn Sn O O Sn Sn O O Sn Sn O O Sn Sn O O Sn Sn O O Sn Sn O O Sn Sn O O Sn Sn O O Sn Sn O O Sn Sn O O Sn Sn O O Sn Sn O O Sn Sn O O Sn Sn O O Sn Sn O O Sn Sn O O Sn Sn O O Sn Sn O O Sn Sn O O Sn Sn O O Sn Sn O O Sn Li N C N Li Li N C N Li Li N C N Li Li N C N Li Li N C N Li Li N C N Li Li N C N Li Li N C N Li Li N C N Li Li N C N Li Li N C N Li Li N C N Li Li N C N Li Li N C N Li Li N C N Li Li N C N Li Li N C N Li Li N C N Li Li N C N Li Li N C N Li Li N C N Li Li N C N Li Li N C N Li Li N C N Li", "substrate_atoms": 100, "positions_from_the_learned_potential_A": [[3.79, 1.9, 6.73], [3.79, 0.0, 7.89], [1.89, 1.9, 7.89], [1.89, 0.0, 9.05], [0.0, 1.9, 11.64], [0.0, 0.0, 12.79], [1.9, 1.9, 12.79], [1.9, 0.0, 13.94], [0.0, 1.9, 16.41], [0.0, 0.0, 17.56], [1.9, 1.9, 17.56], [1.9, 0.0, 18.71], [0.0, 1.9, 21.18], [0.0, 0.0, 22.33], [1.9, 1.9, 22.33], [1.9, 0.0, 23.48], [0.01, 1.91, 26.12], [0.02, 18.96, 27.2], [1.9, 1.88, 27.27], [1.92, 18.93, 28.36], [3.79, 5.7, 6.73], [3.79, 3.8, 7.89], [1.89, 5.7, 7.89], [1.89, 3.8, 9.05], [0.0, 5.7, 11.64], [0.0, 3.8, 12.79], [1.9, 5.7, 12.79], [1.9, 3.8, 13.94], [0.0, 5.7, 16.41], [0.0, 3.8, 17.56], [1.9, 5.7, 17.56], [1.9, 3.8, 18.71], [0.0, 5.7, 21.18], [0.0, 3.8, 22.33], [1.9, 5.7, 22.33], [1.9, 3.8, 23.48], [3.79, 5.68, 26.23], [3.79, 3.77, 27.35], [1.9, 5.67, 27.41], [1.89, 3.73, 28.51], [3.79, 9.5, 6.73], [3.79, 7.6, 7.89], [1.89, 9.5, 7.89], [1.89, 7.6, 9.05], [0.0, 9.49, 11.64], [0.0, 7.59, 12.79], [1.9, 9.49, 12.79], [1.9, 7.59, 13.94], [0.0, 9.49, 16.41], [0.0, 7.59, 17.56], [1.9, 9.49, 17.56], [1.9, 7.59, 18.71], [0.0, 9.49, 21.18], [0.0, 7.59, 22.33], [1.9, 9.49, 22.33], [1.9, 7.59, 23.48], [0.01, 9.47, 26.19], [3.79, 7.59, 27.39], [1.9, 9.49, 27.37], [1.9, 7.59, 28.53], [3.79, 13.29, 6.73], [3.79, 11.4, 7.89], [1.89, 13.29, 7.89], [1.89, 11.4, 9.05], [0.0, 13.29, 11.64], [0.0, 11.39, 12.79], [1.9, 13.29, 12.79], [1.9, 11.39, 13.94], [0.0, 13.29, 16.41], [0.0, 11.39, 17.56], [1.9, 13.29, 17.56], [1.9, 11.39, 18.71], [0.0, 13.29, 21.18], [0.0, 11.39, 22.33], [1.9, 13.29, 22.33], [1.9, 11.39, 23.48], [0.01, 13.28, 26.05], [0.03, 11.41, 27.28], [1.91, 13.3, 27.2], [1.92, 11.45, 28.43], [3.79, 17.09, 6.73], [3.79, 15.19, 7.89], [1.89, 17.09, 7.89], [1.89, 15.19, 9.05], [0.0, 17.09, 11.64], [0.0, 15.19, 12.79], [1.9, 17.09, 12.79], [1.9, 15.19, 13.94], [0.0, 17.09, 16.41], [0.0, 15.19, 17.56], [1.9, 17.09, 17.56], [1.9, 15.19, 18.71], [0.0, 17.09, 21.18], [0.0, 15.19, 22.33], [1.9, 17.09, 22.33], [1.9, 15.19, 23.48], [0.01, 17.09, 25.99], [3.79, 15.19, 27.16], [1.91, 17.08, 27.13], [1.9, 15.22, 28.31], [1.08, 0.35, 49.27], [2.98, 1.04, 49.02], [2.98, 2.19, 48.62], [2.98, 3.36, 48.22], [1.08, 4.13, 47.84], [2.98, 3.49, 46.15], [1.08, 4.31, 45.8], [2.98, 0.7, 45.33], [2.97, 1.83, 44.86], [1.08, 2.71, 44.57], [2.98, 2.07, 42.84], [1.08, 2.96, 42.55], [1.08, 4.06, 42.02], [2.97, 0.42, 41.5], [1.08, 1.31, 41.2], [2.98, 0.67, 39.48], [1.08, 1.55, 39.19], [1.08, 2.66, 38.66], [1.08, 3.77, 38.13], [1.08, 18.89, 37.84], [1.08, 4.01, 36.12], [1.09, 0.11, 35.78], [1.07, 1.25, 35.33], [1.06, 2.39, 34.89], [2.96, 3.21, 34.52], [1.04, 2.58, 32.83], [2.94, 3.34, 32.46], [3.01, 4.49, 32.03], [1.0, 0.91, 31.7], [2.91, 1.61, 31.4], [1.08, 9.85, 49.27], [2.98, 10.53, 49.02], [2.98, 11.69, 48.62], [2.98, 12.85, 48.22], [1.08, 13.62, 47.84], [2.98, 12.98, 46.15], [1.08, 13.8, 45.8], [2.98, 10.19, 45.33], [2.97, 11.32, 44.86], [1.08, 12.21, 44.57], [2.98, 11.57, 42.84], [1.08, 12.45, 42.55], [1.08, 13.56, 42.02], [2.97, 9.92, 41.5], [1.08, 10.8, 41.2], [2.98, 10.16, 39.48], [1.08, 11.05, 39.19], [1.08, 12.15, 38.66], [1.08, 13.26, 38.13], [1.08, 9.4, 37.84], [1.08, 13.51, 36.12], [1.09, 9.59, 35.79], [1.06, 10.73, 35.34], [1.04, 11.87, 34.9], [2.94, 12.68, 34.53], [1.01, 12.0, 32.83], [2.9, 12.75, 32.47], [2.99, 13.93, 32.13], [0.96, 10.33, 31.7], [2.86, 11.04, 31.41], [2.98, 5.1, 49.27], [1.09, 5.78, 49.02], [1.08, 6.94, 48.62], [1.08, 8.1, 48.22], [2.98, 8.88, 47.84], [1.08, 8.23, 46.15], [2.98, 9.05, 45.8], [1.08, 5.44, 45.33], [1.08, 6.58, 44.86], [2.98, 7.46, 44.57], [1.08, 6.82, 42.84], [2.98, 7.7, 42.55], [2.98, 8.81, 42.02], [1.08, 5.17, 41.5], [2.98, 6.06, 41.2], [1.08, 5.42, 39.48], [2.98, 6.3, 39.19], [2.98, 7.41, 38.66], [2.97, 8.51, 38.13], [2.98, 4.65, 37.84], [2.98, 8.76, 36.12], [2.98, 4.84, 35.79], [2.99, 5.98, 35.35], [3.0, 7.12, 34.91], [1.1, 7.93, 34.54], [3.03, 7.26, 32.83], [1.14, 8.01, 32.5], [1.04, 9.18, 32.11], [3.08, 5.63, 31.59], [1.17, 6.37, 31.34], [2.98, 14.59, 49.27], [1.09, 15.28, 49.02], [1.08, 16.43, 48.62], [1.08, 17.6, 48.22], [2.98, 18.37, 47.84], [1.08, 17.73, 46.15], [2.98, 18.55, 45.8], [1.08, 14.94, 45.33], [1.08, 16.07, 44.86], [2.98, 16.95, 44.57], [1.08, 16.31, 42.84], [2.98, 17.2, 42.55], [2.98, 18.3, 42.02], [1.08, 14.66, 41.5], [2.98, 15.55, 41.2], [1.08, 14.91, 39.48], [2.98, 15.79, 39.19], [2.98, 16.9, 38.66], [2.97, 18.01, 38.13], [2.98, 14.15, 37.84], [2.98, 18.25, 36.12], [2.97, 14.34, 35.78], [2.99, 15.49, 35.34], [3.01, 16.63, 34.9], [1.11, 17.45, 34.52], [3.04, 16.8, 32.83], [1.14, 17.56, 32.45], [1.07, 18.74, 32.07], [3.08, 15.1, 31.8], [1.17, 15.78, 31.45]], "relaxed_positions_A": [[3.79, 1.9, 6.73], [3.79, 0.0, 7.89], [1.89, 1.9, 7.89], [1.89, 0.0, 9.05], [0.0, 1.9, 11.64], [0.0, 0.0, 12.79], [1.9, 1.9, 12.79], [1.9, 0.0, 13.94], [0.0, 1.9, 16.41], [0.0, 0.0, 17.56], [1.9, 1.9, 17.56], [1.9, 0.0, 18.71], [0.0, 1.9, 21.18], [0.0, 0.0, 22.33], [1.9, 1.9, 22.33], [1.9, 0.0, 23.48], [0.01, 1.91, 26.06], [0.02, 18.97, 27.16], [1.91, 1.88, 27.21], [1.92, 18.94, 28.32], [3.79, 5.7, 6.73], [3.79, 3.8, 7.89], [1.89, 5.7, 7.89], [1.89, 3.8, 9.05], [0.0, 5.7, 11.64], [0.0, 3.8, 12.79], [1.9, 5.7, 12.79], [1.9, 3.8, 13.94], [0.0, 5.7, 16.41], [0.0, 3.8, 17.56], [1.9, 5.7, 17.56], [1.9, 3.8, 18.71], [0.0, 5.7, 21.18], [0.0, 3.8, 22.33], [1.9, 5.7, 22.33], [1.9, 3.8, 23.48], [3.8, 5.68, 26.13], [3.8, 3.78, 27.26], [1.9, 5.69, 27.29], [1.91, 3.76, 28.42], [3.79, 9.5, 6.73], [3.79, 7.6, 7.89], [1.89, 9.5, 7.89], [1.89, 7.6, 9.05], [0.0, 9.49, 11.64], [0.0, 7.59, 12.79], [1.9, 9.49, 12.79], [1.9, 7.59, 13.94], [0.0, 9.49, 16.41], [0.0, 7.59, 17.56], [1.9, 9.49, 17.56], [1.9, 7.59, 18.71], [0.0, 9.49, 21.18], [0.0, 7.59, 22.33], [1.9, 9.49, 22.33], [1.9, 7.59, 23.48], [0.01, 9.48, 26.08], [3.8, 7.6, 27.27], [1.91, 9.5, 27.24], [1.9, 7.61, 28.42], [3.79, 13.29, 6.73], [3.79, 11.4, 7.89], [1.89, 13.29, 7.89], [1.89, 11.4, 9.05], [0.0, 13.29, 11.64], [0.0, 11.39, 12.79], [1.9, 13.29, 12.79], [1.9, 11.39, 13.94], [0.0, 13.29, 16.41], [0.0, 11.39, 17.56], [1.9, 13.29, 17.56], [1.9, 11.39, 18.71], [0.0, 13.29, 21.18], [0.0, 11.39, 22.33], [1.9, 13.29, 22.33], [1.9, 11.39, 23.48], [0.01, 13.29, 25.99], [0.02, 11.4, 27.18], [1.91, 13.3, 27.14], [1.92, 11.43, 28.33], [3.79, 17.09, 6.73], [3.79, 15.19, 7.89], [1.89, 17.09, 7.89], [1.89, 15.19, 9.05], [0.0, 17.09, 11.64], [0.0, 15.19, 12.79], [1.9, 17.09, 12.79], [1.9, 15.19, 13.94], [0.0, 17.09, 16.41], [0.0, 15.19, 17.56], [1.9, 17.09, 17.56], [1.9, 15.19, 18.71], [0.0, 17.09, 21.18], [0.0, 15.19, 22.33], [1.9, 17.09, 22.33], [1.9, 15.19, 23.48], [0.0, 17.09, 25.96], [3.79, 15.19, 27.12], [1.9, 17.08, 27.1], [1.89, 15.2, 28.27], [1.08, 0.36, 49.23], [2.98, 1.04, 48.98], [2.98, 2.2, 48.58], [2.98, 3.36, 48.17], [1.08, 4.14, 47.8], [2.98, 3.49, 46.11], [1.08, 4.31, 45.76], [2.97, 0.7, 45.29], [2.97, 1.83, 44.82], [1.07, 2.72, 44.52], [2.98, 2.08, 42.8], [1.08, 2.96, 42.51], [1.07, 4.07, 41.98], [2.97, 0.43, 41.45], [1.07, 1.32, 41.16], [2.98, 0.68, 39.44], [1.08, 1.56, 39.15], [1.07, 2.67, 38.62], [1.07, 3.77, 38.09], [1.07, 18.9, 37.8], [1.08, 4.02, 36.08], [1.08, 0.1, 35.74], [1.07, 1.25, 35.3], [1.06, 2.4, 34.86], [2.95, 3.19, 34.51], [1.03, 2.59, 32.83], [2.93, 3.34, 32.44], [2.99, 4.49, 32.02], [0.99, 0.92, 31.73], [2.9, 1.59, 31.45], [1.08, 9.85, 49.23], [2.98, 10.54, 48.98], [2.98, 11.69, 48.58], [2.98, 12.86, 48.17], [1.08, 13.63, 47.8], [2.98, 12.99, 46.11], [1.08, 13.81, 45.76], [2.97, 10.19, 45.29], [2.97, 11.33, 44.82], [1.07, 12.21, 44.52], [2.98, 11.57, 42.8], [1.08, 12.46, 42.51], [1.07, 13.56, 41.98], [2.97, 9.92, 41.45], [1.07, 10.81, 41.16], [2.98, 10.17, 39.44], [1.08, 11.05, 39.15], [1.07, 12.16, 38.62], [1.07, 13.27, 38.09], [1.07, 9.41, 37.8], [1.08, 13.51, 36.08], [1.08, 9.58, 35.74], [1.06, 10.73, 35.31], [1.04, 11.88, 34.87], [2.94, 12.68, 34.51], [1.0, 12.0, 32.82], [2.9, 12.75, 32.43], [3.0, 13.93, 32.1], [0.95, 10.33, 31.68], [2.86, 11.04, 31.39], [2.98, 5.1, 49.23], [1.08, 5.79, 48.98], [1.08, 6.95, 48.58], [1.08, 8.11, 48.17], [2.98, 8.88, 47.8], [1.08, 8.24, 46.11], [2.98, 9.06, 45.76], [1.07, 5.45, 45.29], [1.07, 6.58, 44.82], [2.97, 7.47, 44.52], [1.08, 6.83, 42.8], [2.98, 7.71, 42.51], [2.97, 8.82, 41.98], [1.07, 5.18, 41.45], [2.97, 6.06, 41.16], [1.08, 5.42, 39.44], [2.98, 6.31, 39.15], [2.97, 7.41, 38.62], [2.97, 8.52, 38.09], [2.97, 4.66, 37.8], [2.98, 8.76, 36.08], [2.97, 4.84, 35.75], [2.98, 5.98, 35.31], [3.0, 7.13, 34.87], [1.1, 7.93, 34.52], [3.02, 7.26, 32.82], [1.12, 8.01, 32.47], [1.03, 9.17, 32.07], [3.05, 5.64, 31.59], [1.15, 6.35, 31.35], [2.98, 14.6, 49.23], [1.08, 15.28, 48.98], [1.08, 16.44, 48.58], [1.08, 17.6, 48.17], [2.98, 18.38, 47.8], [1.08, 17.73, 46.11], [2.98, 18.55, 45.76], [1.07, 14.94, 45.29], [1.07, 16.07, 44.82], [2.97, 16.96, 44.52], [1.08, 16.32, 42.8], [2.98, 17.2, 42.51], [2.97, 18.31, 41.98], [1.07, 14.67, 41.45], [2.97, 15.56, 41.16], [1.08, 14.92, 39.44], [2.98, 15.8, 39.15], [2.97, 16.91, 38.62], [2.97, 18.01, 38.09], [2.97, 14.15, 37.8], [2.98, 18.26, 36.08], [2.97, 14.34, 35.74], [2.99, 15.49, 35.3], [3.01, 16.64, 34.86], [1.11, 17.44, 34.5], [3.05, 16.8, 32.81], [1.15, 17.55, 32.41], [1.07, 18.73, 32.06], [3.1, 15.11, 31.77], [1.18, 15.78, 31.44]], "largest_force_eV_per_A": 0.038}, "notes_on_the_results": {"warnings": ["r²SCAN all but closes SnO's gap, so its edges are less sure."]}, "run_times": ["structure search with the learned potential PET-MAD and D3 (220 atoms): 484 s on 16 vCPUs (Intel Xeon).", "r²SCAN+rVV10 potentials and edges of a bulk crystal in our DFT code, 2 runs (4 to 5 atoms): 3 to 7 s each on 16 vCPUs (AMD EPYC, Intel Xeon).", "HSE06 band edges of a bulk crystal in our DFT code, 2 runs (4 to 5 atoms): 5 to 8 s each on 16 vCPUs (AMD EPYC).", "r²SCAN+rVV10 relaxation of a slab in our DFT code, 3 runs (100 to 220 atoms): 70 to 810 s each on 16 vCPUs (AMD EPYC).", "r²SCAN+rVV10 single point of a slab in our DFT code, 3 runs (100 to 220 atoms): 50 to 302 s each on 16 vCPUs (AMD EPYC, Intel Xeon)."]}